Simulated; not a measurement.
{"formula": "CeGd3S4", "space_group": "C2/m", "property": "orbital make-up of the electronic states", "method": {"name": "r²SCAN, with Löwdin's projections of the states", "program": "our DFT code", "known_error": "In our tests on 61 crystals, our DFT code and VASP agreed within 0.05 eV on a centre and 1 point on a share nine times in ten, but another choice of orbitals often changes a share by 10 to 60% of itself, and typically moves a centre by 0.1 eV, or by 0.3 for an early metal's d and 0.7 for a metal's p."}, "notes": ["Our DFT code projects the states on free atoms' orbitals, made orthogonal by Löwdin's method, and our own script averages over energy, so counts and shares are approximate.", "A shell's centre is the mean energy of the middle 80% of its filled states, over all its element's atoms, and its marks are the means around their 10% and 90% points. Its count includes its share of the bonds, so a formally empty shell has one too.", "r²SCAN puts Gd's filled 4f states about 3 eV too high, and its empty ones too low.", "Energies are from the Fermi level, and states are counted down to −12 eV, or −17 for Ce 5d, Gd 5d and S 3p. A shell may have gaps between its marks, so its centre is a mean and needn't be a level. Weight in a distant band can pull a mark far out, and the centre too.", "Densities of states are of both spins, and are converged to about 5%, except beside narrow peaks and in dips. Those at the Fermi level are averaged over about 0.1 eV, so beside a steep edge they take in its tail.", "The rest of the states lies in shells that aren't named, such as most elements' outer s, or in no orbital, as between the atoms. Most metals' empty p shells aren't projected on, so their neighbours' counts and shares take in part of that weight.", "The d shells of Ce and Gd are wide enough to take in part of the neighbours' states, so their weight in the filled states and at the Fermi level can be too high.", "These states are calculated without spin–orbit coupling, which would split Ce 4f and Gd 4f.", "The remaining notes are on the crystal's structure and ground state.", "r²SCAN leaves the 4f electron of trivalent Ce at the Fermi level, which can make an insulator a metal. A partly filled 4f shell has several states in r²SCAN, and a calculation can end in one that is up to 0.1 eV per atom above the lowest.", "r²SCAN can give a metal moments that are too large, or that the real one lacks, and can choose the wrong order."], "caution": "The crystal's structure or ground state is in some doubt; see the notes after the results.", "structure": {"cell": {"a": 13.279, "b": 3.98, "c": 6.901, "beta": 100.03}, "sites": [["Ce", "2a", 0, 0, 0], ["Gd", "2d", 0, 0.5, 0.5], ["Gd", "4i", 0.2515, 0, 0.7501], ["S", "4i", 0.1264, 0, 0.3821], ["S", "4i", 0.3703, 0, 0.13]], "relaxed_in": "r²SCAN", "starting_structure": "a guess, made by putting other elements into another crystal's structure, and relaxing or resizing it with learned potentials"}, "values": {"filled_shells": {"Ce 5d": {"electrons_per_atom": 2.2, "centre_eV": null, "lower_mark_eV": null, "upper_mark_eV": -0.4}, "Ce 4f": {"electrons_per_atom": 1.3, "centre_eV": -0.49, "lower_mark_eV": -2.6, "upper_mark_eV": -0.2}, "Gd 5d": {"electrons_per_atom": 2.1, "centre_eV": null, "lower_mark_eV": null, "upper_mark_eV": -0.4}, "Gd 4f": {"electrons_per_atom": 7.1, "centre_eV": -6.0, "lower_mark_eV": -6.1, "upper_mark_eV": -5.7}, "S 3p": {"electrons_per_atom": 4.5, "centre_eV": -5.12, "lower_mark_eV": -6.3, "upper_mark_eV": -4.2}}, "states_at_the_fermi_level_per_eV_per_atom": 0.52, "mean_states_per_eV_per_atom_in_ranges_from_the_fermi_level": {"−1.5 to 0 eV": 0.38, "−0.3 to 0 eV": 0.52, "0 to 0.3 eV": 0.66, "0 to 1.5 eV": 2.72}, "shares_at_the_fermi_level_percent": {"Gd 5d": 47, "Ce 4f": 19, "Ce 5d": 14, "Gd 4f": 9, "S 3p": 5, "the rest": 6}, "states_at_the_fermi_level_per_eV_per_atom_of_its_element": {"Ce 5d": 0.59, "Ce 4f": 0.8, "Gd 5d": 0.64, "Gd 4f": 0.13, "S 3p": 0.05}}, "ground_state": {"method": "r²SCAN", "program": "our DFT code", "energy_above_hull_meV_per_atom": 2, "magnetic_order": "ferrimagnetic", "kind_of_order_is_decided_in_this_method": false}, "notes_on_the_results": {"notes": ["Part of Ce 5d lies far down, among the s bands, which pull its lower mark down to −11.1 eV, and can pull its centre too, which comes out at −3.88 eV, so neither is given as a value.", "Part of Gd 5d lies far down, among the s bands, which pull its lower mark down to −11.3 eV, and can pull its centre too, which comes out at −4.02 eV, so neither is given as a value.", "Within 1.5 eV of the Fermi level the density of states, per eV and atom and averaged over about 0.1 eV, is highest (7.61) at +1.05 eV. It stays above half of that from +0.93 to +1.28 eV. Within 1.5 eV of the Fermi level it is lowest (0.14) at the lower end of that range.", "The remaining notes are on the crystal's structure and ground state.", "The magnetic order is undecided, since the lowest states are too close to rank with confidence."]}, "run_times": {"this_property": ["Our DFT code, r²SCAN single point with density of states, with its SCF unconverged (16 atoms, 6×6×6 k-mesh, 10×10×10 k-mesh for the density of states, spin-polarised): 12 min on 16 vCPUs (Intel Xeon).", "Our DFT code, r²SCAN single point with density of states (16 atoms, 6×6×6 k-mesh, 10×10×10 k-mesh for the density of states, spin-polarised): 41 min on 32 vCPUs (Intel Xeon).", "Together these used 25 vCPU-hours."]}}